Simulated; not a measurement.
{"series": "Adsorption of the methylaluminium chlorides on amorphous SiO₂ with 2.1 OSiMe₃ and 2.1 OH per nm², beyond DFT", "what_changes": "the number of Cl", "about": "These values are gathered from the members' own records, and the series may have further members that aren't given here. A pair of members is compared in the methods that have both. The methods disagree on it if two put it in opposite orders, each by more than any stated margin, and it's otherwise too close to tell if one is within that margin. Signs are counted likewise. A percentage is null where the mean size is within the margin. Agreement between methods doesn't show that they're right.", "quantities": [{"quantity": "adsorption energy, in eV", "methods_and_checks": ["Plane-wave PAW DFT, with one adsorbate in a periodic slab's cell. A learned potential proposed the poses, r²SCAN+rVV10 relaxed the best, and the other functionals took its lowest structure, which they relaxed again on metals and left as it was elsewhere, so another form may be lower in them. Each value is for the lowest structure found in which the adsorbate stays whole, counted from the clean slab and the free adsorbate, and is negative for binding. A member that reacted in every start, or in effect in its lowest structure, is missing. Reactions weren't searched for and no barrier was calculated, so a member with no remark on a lower product may be only metastable too. Members can also differ in their cell, as each one's coverage shows, and unlike surfaces in their slab's thickness and in how fully they're ended. The methods beyond DFT are single points on r²SCAN+rVV10's structures. The RPA takes the whole slab and PBEsol's orbitals, and rSE adds renormalised single excitations. A CCSD(T)-corrected value is RPA+rSE's on the slab, or failing that r²SCAN+rVV10's, plus CCSD(T)'s difference from it on a capped cluster."], "members": [{"member": "AlMe3", "note": "0.7 per nm²; Al bonded to the surface's O at 2.01 Å, reaching below the outermost atoms; counted from a metastable form of the clean slab; counted from the monomer, though its vapour can be largely dimers; in r²SCAN+rVV10 its class is unchecked against measurements; its own record has a doubt; in CCSD(T) its class is unchecked against measurements", "CCSD(T)-corrected": -1.08, "RPA+rSE": -1.08, "RPA": -0.89, "r²SCAN+rVV10": -1.13, "rev-vdW-DF2": -0.93, "RPBE-D3": -0.88, "HSE06-D3": -1.12, "ωB97M-V": -1.16}, {"member": "AlMe2Cl", "note": "0.7 per nm²; Al bonded to the surface's O at 1.95 Å, reaching below the outermost atoms; counted from a metastable form of the clean slab; counted from the monomer, though its vapour can be largely dimers; in r²SCAN+rVV10 its class is unchecked against measurements; its own record has a doubt; in CCSD(T) its class is unchecked against measurements", "CCSD(T)-corrected": -1.32, "RPA+rSE": -1.31, "RPA": -1.16, "r²SCAN+rVV10": -1.36, "rev-vdW-DF2": -1.17, "RPBE-D3": -1.12, "HSE06-D3": -1.4, "ωB97M-V": -1.4}, {"member": "AlCl3", "note": "0.7 per nm²; Al bonded to the surface's O at 1.85 Å, hydrogen-bonded, reaching below the outermost atoms; counted from a metastable form of the clean slab; counted from the monomer, though its vapour can be largely dimers; in r²SCAN+rVV10 its class is unchecked against measurements; its own record has a doubt; in CCSD(T) its class is unchecked against measurements", "CCSD(T)-corrected": -1.68, "RPA+rSE": -1.66, "RPA": -1.43, "r²SCAN+rVV10": -1.76, "rev-vdW-DF2": -1.47, "RPBE-D3": -1.29, "HSE06-D3": -1.77, "ωB97M-V": -1.81}], "agreement": {"margin": 0.05, "all methods": {"on_each_member's_sign": {"agree": 3, "disagree": 0}, "on_each_pair's_order": {"agree": 3, "disagree": 0}}, "RPA+rSE against CCSD(T)-corrected": {"on_each_member's_sign": {"agree": 3, "disagree": 0}, "on_each_pair's_order": {"agree": 3, "disagree": 0}, "mean_difference": 0.01, "mean_absolute_difference_as_percent_of_the_mean_size": 0.7, "mean_absolute_difference_in_changes_between_members_as_percent_of_their_mean_size": 3.3}, "RPA against CCSD(T)-corrected": {"on_each_member's_sign": {"agree": 3, "disagree": 0}, "on_each_pair's_order": {"agree": 3, "disagree": 0}, "mean_difference": 0.2, "mean_absolute_difference_as_percent_of_the_mean_size": 14.7, "mean_absolute_difference_in_changes_between_members_as_percent_of_their_mean_size": 15.0}, "r²SCAN+rVV10 against CCSD(T)-corrected": {"on_each_member's_sign": {"agree": 3, "disagree": 0}, "on_each_pair's_order": {"agree": 3, "disagree": 0}, "mean_difference": -0.0567, "mean_absolute_difference_as_percent_of_the_mean_size": 4.2, "mean_absolute_difference_in_changes_between_members_as_percent_of_their_mean_size": 6.7}, "rev-vdW-DF2 against CCSD(T)-corrected": {"on_each_member's_sign": {"agree": 3, "disagree": 0}, "on_each_pair's_order": {"agree": 3, "disagree": 0}, "mean_difference": 0.17, "mean_absolute_difference_as_percent_of_the_mean_size": 12.5, "mean_absolute_difference_in_changes_between_members_as_percent_of_their_mean_size": 10.0}, "RPBE-D3 against CCSD(T)-corrected": {"on_each_member's_sign": {"agree": 3, "disagree": 0}, "on_each_pair's_order": {"agree": 3, "disagree": 0}, "mean_difference": 0.263, "mean_absolute_difference_as_percent_of_the_mean_size": 19.4, "mean_absolute_difference_in_changes_between_members_as_percent_of_their_mean_size": 31.7}, "HSE06-D3 against CCSD(T)-corrected": {"on_each_member's_sign": {"agree": 3, "disagree": 0}, "on_each_pair's_order": {"agree": 3, "disagree": 0}, "mean_difference": -0.07, "mean_absolute_difference_as_percent_of_the_mean_size": 5.1, "mean_absolute_difference_in_changes_between_members_as_percent_of_their_mean_size": 8.3}, "ωB97M-V against CCSD(T)-corrected": {"on_each_member's_sign": {"agree": 3, "disagree": 0}, "on_each_pair's_order": {"agree": 3, "disagree": 0}, "mean_difference": -0.0967, "mean_absolute_difference_as_percent_of_the_mean_size": 7.1, "mean_absolute_difference_in_changes_between_members_as_percent_of_their_mean_size": 8.3}}}]}